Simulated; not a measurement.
{"series": "Slip in fcc Al", "what_changes": "the fault or slip", "about": "These values are gathered from the members' own records, and the series may have further members that aren't given here. A pair of members is compared in the methods that have both. The methods disagree on it if two put it in opposite orders, each by more than any stated margin, and it's otherwise too close to tell if one is within that margin. Signs are counted likewise. A percentage is null where the mean size is within the margin. Agreement between methods doesn't show that they're right.", "quantities": [{"quantity": "the highest energy on the straight path, in mJ/m²", "methods_and_checks": ["r²SCAN relaxed a member in the DFT code, with plane waves and PAW, and any other functional is a single point on that structure, scaled to its own volume but for HSE06 and TASK. The energy of slip hasn't been checked against measurements."], "members": [{"member": "slip by 1/2[1 -1 0] on (1 1 0)", "r2SCAN": 640.0, "PBEsol": 499.0, "RPBE": 446.0, "LDA": 492.0}, {"member": "slip by 1/2[1 -1 0] on (1 1 1)", "r2SCAN": 464.0, "PBEsol": 358.0, "RPBE": 319.0, "LDA": 353.0}, {"member": "slip by 1/2[1 1 0] on (0 0 1)", "r2SCAN": 480.0, "PBEsol": 395.0, "RPBE": 341.0, "LDA": 375.0}, {"member": "slip by 1/6[1 1 -2] on (1 1 1)", "r2SCAN": 218.0, "PBEsol": 170.0, "RPBE": 155.0, "LDA": 172.0}, {"member": "slip by 1/6[1 1 -2] on (1 1 1), beside an intrinsic fault, as in twinning", "r2SCAN": 278.0, "PBEsol": 221.0, "RPBE": 204.0, "LDA": 225.0}], "agreement": {"margin": 5.0, "all methods": {"on_each_member's_sign": {"agree": 5, "disagree": 0}, "on_each_pair's_order": {"agree": 10, "disagree": 0}}, "PBEsol against r2SCAN": {"on_each_member's_sign": {"agree": 5, "disagree": 0}, "on_each_pair's_order": {"agree": 10, "disagree": 0}, "mean_difference": -87.4, "mean_absolute_difference_as_percent_of_the_mean_size": 21.0, "mean_absolute_difference_in_changes_between_members_as_percent_of_their_mean_size": 22.5}, "RPBE against r2SCAN": {"on_each_member's_sign": {"agree": 5, "disagree": 0}, "on_each_pair's_order": {"agree": 10, "disagree": 0}, "mean_difference": -123.0, "mean_absolute_difference_as_percent_of_the_mean_size": 29.6, "mean_absolute_difference_in_changes_between_members_as_percent_of_their_mean_size": 31.8}, "LDA against r2SCAN": {"on_each_member's_sign": {"agree": 5, "disagree": 0}, "on_each_pair's_order": {"agree": 10, "disagree": 0}, "mean_difference": -92.6, "mean_absolute_difference_as_percent_of_the_mean_size": 22.3, "mean_absolute_difference_in_changes_between_members_as_percent_of_their_mean_size": 25.0}}}]}